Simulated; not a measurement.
{"formula": "Fr2KGa9", "space_group": "I-4m2", "property": "Bader charges", "method": {"name": "r²SCAN, with Bader's analysis of the density", "program": "our DFT code", "known_error": "In our tests on over 100 crystals, our DFT code's and VASP's mean charges of an element differed by 0.01 e in the median, and by about 0.3 e at most, in perchlorates, where our DFT code's match a calculation with all the electrons."}, "notes": ["Sites are numbered by element in the order of the structure's list, and are given only where an element's atoms differ by 0.05 e or more.", "A Bader charge is not an oxidation state: in a salt it's usually smaller, and in an alloy it also counts how the atoms share the space.", "Our own script averages the atoms' charges, and gives any maximum of the density on a bond between two like atoms of a non-metal or metalloid to those atoms.", "The values leave out spin–orbit coupling.", "The remaining notes are on the crystal's structure and ground state.", "Nearly all the compounds of Fr from which the hull is built are copies of like elements' compounds, so a missing competing phase is likelier than usual."], "caution": "The crystal's structure or ground state is in some doubt; see the notes after the results.", "structure": {"cell": {"a": 6.422, "c": 15.047}, "sites": [["Fr", "4e", 0, 0, 0.1248], ["K", "2c", 0, 0.5, 0.25], ["Ga", "2d", 0, 0.5, 0.75], ["Ga", "8i", 0.1917, 0, 0.3604], ["Ga", "8i", 0.2914, 0, 0.5262]], "relaxed_in": "r²SCAN", "starting_structure": "a guess, made by putting other elements into another crystal's structure, with its cell estimated from like compounds, by learned potentials and a fit to DFT's volumes"}, "values": {"mean_charges_e": {"Fr": 0.66, "K": 0.77, "Ga": -0.23}, "charges_of_unlike_sites_e": {"Ga1": -0.1, "Ga2": -0.28, "Ga3": -0.22}, "mean_basin_volumes_Å3": {"Fr": 37.0, "K": 21.8, "Ga": 23.8}}, "ground_state": {"method": "r²SCAN", "program": "our DFT code", "energy_above_hull_meV_per_atom": 0, "magnetic_order": "none"}, "notes_on_the_results": {"notes": ["The remaining notes are on the crystal's structure and ground state.", "In r²SCAN, a gap as narrow as this crystal's is often half the real one, or less."]}, "run_times": {"this_property": ["Our DFT code, r²SCAN single point with Bader charges (12 atoms, 147 k-points): 75 s on 4 vCPUs (Intel Xeon)."]}}